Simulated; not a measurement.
{"material": "Fd-3m MgCu₂(111) on R-3m BaTiF₆(11-20)", "family": "metals on semiconductors and insulators", "design": {"substrate": "BaTiF6", "film": "MgCu2", "fit": 1}, "method": "One abrupt interface between two stoichiometric slabs in vacuum, at 0 K, with the film strained to the substrate. Indices are on the axes of each space group's standard setting. Each crystal was relaxed beforehand in r²SCAN+rVV10 in VASP. The learned potential PET-MAD ranked its faces and endings, and with D3 chose the arrangement, and but for magnetic metals and some other magnets set the film's thinning and inner displacements and each slab's far face, which DFT holds as they are. r²SCAN+rVV10 in our DFT code (PAW, 480 eV, dipole correction) relaxed up to 6 Å on each side of the interface, and the same atoms of each slab alone, for up to three pairs of endings. The values are those of the pair with the highest work of separation less the cost of its two cuts, which is the potential's less what the bare slabs gain in DFT. Band edges are those of the unstrained bulk crystals in HSE06, plus any spin–orbit shift from r²SCAN in VASP, lined up by the atoms' potentials in each slab's middle, and followed to the interface along any field there.", "check_against_measurements": {"summary": "The barriers were compared with published measurements on 249 pairs, whatever face was measured and with a pair's two barriers related by its measured gap, and were 0.45 eV off for electrons and 0.53 for holes (root mean square), with the largest misses on wide gaps. Their differences between two substrates under one metal beat predicting none, though for electrons only narrowly without the gaps of over 5 eV, but those between two metals on one substrate didn't: they were 0.44 eV off against 0.38, though 70% of those measured at 0.2 eV or more had the right sign. The works were compared with those of 62 pairs, mostly from liquid drops on ceramics or glass and then raised by 28% (the median by which the solid metals' calculated surface energies exceed their liquids' measured surface tensions), and were 0.76 J/m² too high on average, most of all on nitrides, SiC and diamond, and their differences were worse than predicting none (1.04 against 0.54 J/m²). The dipole is unchecked. Where two metals' barriers were calculated to differ by 0.65 eV or more, the measured difference was typically a third of that, so a ranking of metals is the calculation's, and may not hold in real contacts. The 25 electron barriers that were calculated at 0.6 eV or less, with 1.5 eV or more for holes, were 0.5 eV too low on average. About a fifth of the library was added after this comparison: most of its magnets, ordered alloys and semimetals, every crystal of over 24 atoms, and those with Pr, Nd or a noble gas. Eleven electron barriers with those metals, seven of them Cr's, were then 0.77 eV off, or 0.43 without Cr on BN, which was 2.2 eV too low. Three more were stopped unfinished.", "properties": {"electron barrier": {"bar": "missed, with an error in a change of substrate of 0.63 eV, against a bar of 0.40 and 1.31 for predicting no change", "least_change_taken_as_resolved": "0.65 eV"}, "hole barrier": {"bar": "missed, with an error in a change of substrate of 0.80 eV, against a bar of 0.40 and 1.71 for predicting no change", "least_change_taken_as_resolved": "0.8 eV"}}, "failed": {"a barrier's change between two metals on one substrate": "an error of 0.44 eV, against a bar of 0.40 and 0.38 for predicting no change", "work of separation": "an error in a change of 1.04 J/m², against a bar of 0.45 and 0.54 for predicting no change"}}, "known_limit": "Against measurements of liquid metals on crystals with a gap, this method's works of separation did worse than predicting no change. They are those of ideal, clean faces, and can be many times the measured ones, above all on diamond, SiC and nitrides.", "warnings": ["Nothing tests how far the two crystals would react in time, or whether this interface could be grown. Other faces, endings or oxygen contents can give very different values."], "caution": "Some of these results are doubtful; see the notes after them.", "substrate": {"formula": "BaTiF6", "space_group": "R-3m", "lattice_lengths_A": [7.346, 7.346, 7.177], "face": "(11-20)", "cells_in_the_ending": 1, "outer_planes_before_relaxing": "F₂, BaTiF₂ at 1.3 Å, F₂ at 2.6 Å", "on_the_relaxed_bare_face": "each element's outermost atom lies at a depth of 0.0 Å for F, 1.2 Å for Ti and 1.4 Å for Ba", "hse06_gap_eV": 6.64, "r2scan_rvv10_gap_without_spin_orbit_coupling_eV": 4.98, "spin_orbit_coupling_included": true, "bare_ionisation_energy_eV": 10.69, "bare_electron_affinity_eV": 4.05}, "film": {"formula": "MgCu2", "space_group": "Fd-3m", "lattice_lengths_A": [6.94, 6.94, 6.94], "face": "(111)", "cells_in_the_ending": 1, "outer_planes_before_relaxing": "Mg, Cu₃ at 1.5 Å", "on_the_relaxed_bare_face": "each element's outermost atom lies at a depth of 0.0 Å for Mg and 1.3 Å for Cu", "note": "The lattice lengths are the unstrained crystal's, and the bare levels the strained film's.", "bare_work_function_eV": 3.17}, "fit": "3 cells of MgCu₂(111) on 2 of BaTiF₆(11-20), with [10-1] along [1-10-1], in 60.9 Å² and 134 atoms; the film is strained by −0.2% and −2.5% in the plane and +1.0% along its normal", "values": {"electron_barrier_eV": 0.5, "hole_barrier_eV": 6.14, "work_of_separation_J_per_m2": 0.85, "shortest_distance_across_A": 1.97, "interface_dipole_eV": -1.38}, "standard_errors": {"electron_barrier_eV": 0.2, "hole_barrier_eV": 0.2, "interface_dipole_eV": 0.2}, "definitions": {"electron_barrier_eV": "The substrate's conduction edge less the Fermi level.", "hole_barrier_eV": "The Fermi level less the substrate's valence edge.", "work_of_separation_J_per_m2": "The energy to part the interface into two relaxed slabs, with the film still strained.", "shortest_distance_across_A": "The shortest distance between an atom of the substrate and one of the film.", "interface_dipole_eV": "How far joining raises the film's levels against the substrate's, from where a common vacuum level puts them.", "standard_errors": "Rough allowances for tied endings, a field in a slab, charge in r²SCAN's bands or a semimetal's gap on the k-mesh. They aren't statistical, and leave out the method's own error."}, "search": ["the learned potential PET-MAD, with D3's dispersion, relaxed 30 placings of 3 pairs of endings, and has a work of separation of 1.23 J/m² for this one", "BaTiF₆ ends, before relaxing and in one cell of its face, in F₂, BaTiF₂ at 1.3 Å, F₂ at 2.6 Å", "MgCu₂ ends, before relaxing and in one cell of its face, in Mg, Cu₃ at 1.5 Å"], "other_endings": ["in the same DFT with MgCu₂ ending in Mg, Cu at 0.5 Å, Mg at 1.0 Å, Cu₃ at 2.5 Å, which ranks 0.15 J/m² behind: electron barrier 0.49 eV, hole barrier 6.15 eV, dipole −0.50 eV and work of separation 0.62 J/m², with a bare work function of 4.04 eV for MgCu₂ and Mg–F nearest across (its joined cell's furthest atom, of F, moved 1.04 Å; less sure, for charge in r²SCAN's own bands)", "in the same DFT with MgCu₂ ending in Cu₃, Mg at 1.5 Å, Cu at 2.0 Å, Mg at 2.5 Å, which ranks 0.39 J/m² behind: electron barrier 0.60 eV, hole barrier 6.04 eV, dipole −0.11 eV and work of separation 0.40 J/m², with a bare work function of 4.54 eV for MgCu₂ and Cu–F nearest across (its joined cell's furthest atom, of Cu, moved 0.22 Å; less sure, for charge in r²SCAN's own bands)"], "bonding": "shortest distance across 1.97 Å (Mg–F, the film's atom first); contacts within 1.17 times their covalent radii and 0.7 Å of both atoms' shortest: Mg–F 8.2 per nm² at 1.97–2.03 Å", "structure": {"cell_A": [[4.869, 0.0, 0.0], [2.182, 12.502, 0.0], [0.0, 0.0, 44.8]], "symbols": "F F Ba Ti F F F F F F Ba Ti F F F F F F Ba Ti F F F F F F Ba Ti F F F F F F Ba Ti F F F F F F Ba Ti F F F F F F Ba Ti F F F F F F Ba Ti F F F F F F Ba Ti F F F F F F Ba Ti F F F F Cu Mg Cu Cu Cu Mg Cu Mg Cu Cu Cu Mg Cu Mg Cu Cu Cu Mg Cu Mg Cu Cu Cu Mg Cu Mg Cu Cu Cu Mg Cu Mg Cu Cu Cu Mg Cu Mg Cu Cu Cu Mg Cu Mg Cu Cu Cu Mg Cu Mg Cu Cu Cu Mg", "substrate_atoms": 80, "positions_from_the_learned_potential_A": [[2.91, 3.91, 7.24], [0.61, 2.34, 7.25], [3.53, 6.25, 8.65], [1.77, 3.13, 8.44], [2.63, 1.44, 8.45], [0.9, 4.81, 8.45], [0.62, 2.49, 9.82], [2.92, 3.76, 9.81], [3.63, 0.62, 10.95], [4.76, 5.63, 10.96], [4.2, 3.13, 12.24], [1.09, 6.25, 12.24], [1.84, 4.53, 12.24], [1.69, 1.72, 12.24], [4.75, 5.63, 13.54], [3.64, 0.62, 13.54], [2.97, 3.74, 14.62], [0.56, 2.51, 14.62], [3.53, 6.25, 15.92], [1.76, 3.13, 15.92], [2.51, 1.41, 15.92], [1.02, 4.84, 15.92], [0.56, 2.51, 17.21], [2.97, 3.74, 17.21], [3.64, 0.62, 18.3], [4.75, 5.63, 18.3], [4.21, 3.11, 19.47], [1.1, 6.24, 19.54], [1.88, 4.55, 19.61], [1.66, 1.68, 19.65], [4.83, 5.55, 20.9], [3.63, 0.65, 20.9], [2.97, 3.69, 21.98], [0.58, 2.49, 22.11], [0.03, 0.09, 23.11], [1.84, 3.11, 23.34], [2.55, 1.33, 23.5], [1.05, 4.82, 23.51], [0.64, 2.52, 24.74], [3.22, 3.79, 24.56], [6.44, 10.16, 7.24], [4.13, 8.59, 7.25], [0.0, 0.0, 8.65], [5.29, 9.38, 8.44], [6.15, 7.69, 8.45], [4.42, 11.06, 8.45], [4.14, 8.74, 9.82], [6.44, 10.01, 9.81], [2.29, 6.87, 10.95], [3.42, 11.88, 10.96], [2.85, 9.38, 12.24], [4.62, 12.5, 12.24], [5.36, 10.78, 12.24], [5.21, 7.97, 12.24], [3.41, 11.88, 13.54], [2.3, 6.87, 13.54], [6.49, 9.99, 14.62], [4.08, 8.76, 14.62], [2.18, 12.5, 15.92], [5.29, 9.38, 15.92], [6.03, 7.66, 15.92], [4.54, 11.1, 15.92], [4.08, 8.76, 17.21], [6.49, 9.99, 17.21], [2.3, 6.87, 18.3], [3.41, 11.88, 18.3], [2.86, 9.37, 19.47], [4.62, 12.49, 19.56], [5.4, 10.79, 19.64], [5.17, 7.93, 19.7], [3.47, 11.82, 20.94], [2.31, 6.92, 20.85], [6.03, 10.31, 22.47], [3.69, 9.02, 22.22], [3.47, 6.17, 23.0], [4.93, 9.31, 23.58], [5.74, 7.63, 23.25], [4.24, 11.09, 24.37], [3.64, 8.29, 24.7], [6.17, 9.43, 25.02], [4.71, 0.89, 37.56], [2.25, 2.27, 37.09], [3.5, 0.19, 35.62], [1.06, 0.2, 35.61], [4.67, 2.28, 35.62], [2.24, 2.28, 34.1], [4.64, 3.67, 33.62], [4.69, 0.89, 33.1], [3.43, 2.98, 31.6], [1.0, 2.98, 31.61], [2.26, 0.9, 31.62], [4.69, 0.92, 30.12], [2.21, 2.28, 29.59], [4.61, 3.68, 29.02], [0.99, 1.55, 27.6], [3.42, 1.53, 27.59], [2.15, 3.71, 27.63], [4.44, 11.81, 26.23], [4.54, 9.22, 37.56], [2.08, 10.61, 37.09], [3.33, 8.53, 35.62], [5.77, 8.53, 35.61], [4.5, 10.62, 35.62], [2.07, 10.61, 34.1], [4.48, 12.01, 33.62], [4.53, 9.23, 33.1], [3.26, 11.32, 31.64], [5.7, 11.32, 31.65], [2.09, 9.23, 31.62], [4.54, 9.22, 30.17], [2.05, 10.7, 29.66], [4.46, 12.03, 29.15], [5.71, 9.93, 27.76], [3.32, 9.95, 27.8], [6.88, 12.0, 27.48], [2.28, 8.16, 26.16], [2.19, 5.05, 37.56], [4.6, 6.44, 37.09], [0.98, 4.36, 35.62], [3.42, 4.36, 35.61], [2.15, 6.45, 35.62], [4.59, 6.44, 34.1], [2.12, 7.84, 33.62], [2.17, 5.06, 33.1], [5.79, 7.14, 31.59], [3.35, 7.14, 31.59], [4.61, 5.06, 31.6], [2.16, 5.05, 30.1], [4.58, 6.39, 29.56], [2.12, 7.81, 29.09], [3.34, 5.79, 27.47], [5.8, 5.79, 27.45], [4.57, 7.87, 27.67], [4.48, 3.53, 26.07]], "relaxed_positions_A": [[2.91, 3.91, 7.24], [0.61, 2.34, 7.25], [3.53, 6.25, 8.65], [1.77, 3.13, 8.44], [2.63, 1.44, 8.45], [0.9, 4.81, 8.45], [0.62, 2.49, 9.82], [2.92, 3.76, 9.81], [3.63, 0.62, 10.95], [4.76, 5.63, 10.96], [4.2, 3.13, 12.24], [1.09, 6.25, 12.24], [1.84, 4.53, 12.24], [1.69, 1.72, 12.24], [4.75, 5.63, 13.54], [3.64, 0.62, 13.54], [2.97, 3.74, 14.62], [0.56, 2.51, 14.62], [3.53, 6.25, 15.92], [1.76, 3.13, 15.92], [2.51, 1.41, 15.92], [1.02, 4.84, 15.92], [0.56, 2.51, 17.21], [2.97, 3.74, 17.21], [3.64, 0.62, 18.3], [4.75, 5.63, 18.3], [4.21, 3.11, 19.54], [1.1, 6.24, 19.56], [1.88, 4.53, 19.59], [1.66, 1.69, 19.64], [4.82, 5.54, 20.91], [3.65, 0.66, 20.9], [2.96, 3.7, 21.94], [0.58, 2.48, 22.06], [0.02, 0.1, 23.12], [1.84, 3.12, 23.31], [2.55, 1.34, 23.48], [1.03, 4.83, 23.48], [0.63, 2.53, 24.71], [3.21, 3.82, 24.54], [6.44, 10.16, 7.24], [4.13, 8.59, 7.25], [0.0, 0.0, 8.65], [5.29, 9.38, 8.44], [6.15, 7.69, 8.45], [4.42, 11.06, 8.45], [4.14, 8.74, 9.82], [6.44, 10.01, 9.81], [2.29, 6.87, 10.95], [3.42, 11.88, 10.96], [2.85, 9.38, 12.24], [4.62, 12.5, 12.24], [5.36, 10.78, 12.24], [5.21, 7.97, 12.24], [3.41, 11.88, 13.54], [2.3, 6.87, 13.54], [6.49, 9.99, 14.62], [4.08, 8.76, 14.62], [2.18, 12.5, 15.92], [5.29, 9.38, 15.92], [6.03, 7.66, 15.92], [4.54, 11.1, 15.92], [4.08, 8.76, 17.21], [6.49, 9.99, 17.21], [2.3, 6.87, 18.3], [3.41, 11.88, 18.3], [2.85, 9.38, 19.55], [4.62, 12.49, 19.58], [5.39, 10.77, 19.63], [5.17, 7.94, 19.7], [3.46, 11.82, 20.96], [2.34, 6.91, 20.85], [6.06, 10.32, 22.39], [3.72, 9.03, 22.18], [3.48, 6.18, 23.02], [4.96, 9.32, 23.54], [5.78, 7.63, 23.23], [4.28, 11.1, 24.31], [3.66, 8.29, 24.67], [6.19, 9.46, 24.98], [4.7, 0.86, 37.62], [2.24, 2.25, 37.15], [3.49, 0.17, 35.68], [1.06, 0.17, 35.67], [4.66, 2.26, 35.68], [2.23, 2.25, 34.16], [4.63, 3.65, 33.68], [4.68, 0.87, 33.16], [3.43, 2.97, 31.65], [0.99, 2.97, 31.65], [2.25, 0.89, 31.67], [4.68, 0.92, 30.16], [2.22, 2.27, 29.62], [4.61, 3.68, 29.02], [0.99, 1.55, 27.62], [3.43, 1.54, 27.62], [2.16, 3.7, 27.66], [4.45, 11.79, 26.21], [4.53, 9.2, 37.62], [2.07, 10.58, 37.15], [3.32, 8.51, 35.68], [5.76, 8.51, 35.67], [4.49, 10.59, 35.68], [2.07, 10.59, 34.16], [4.47, 11.98, 33.68], [4.52, 9.21, 33.16], [3.26, 11.31, 31.69], [5.69, 11.31, 31.7], [2.09, 9.22, 31.67], [4.53, 9.21, 30.21], [2.05, 10.7, 29.71], [4.46, 12.03, 29.16], [5.71, 9.93, 27.81], [3.32, 9.94, 27.84], [6.89, 12.0, 27.55], [2.3, 8.18, 26.13], [2.18, 5.03, 37.62], [4.59, 6.42, 37.15], [0.97, 4.34, 35.68], [3.41, 4.34, 35.67], [2.14, 6.43, 35.68], [4.58, 6.42, 34.16], [2.12, 7.82, 33.68], [2.17, 5.04, 33.16], [5.79, 7.12, 31.65], [3.35, 7.12, 31.65], [4.61, 5.04, 31.65], [2.16, 5.04, 30.14], [4.58, 6.4, 29.61], [2.11, 7.81, 29.1], [3.34, 5.78, 27.56], [5.8, 5.78, 27.51], [4.57, 7.87, 27.71], [4.47, 3.55, 26.04]], "largest_force_eV_per_A": 0.028}, "notes_on_the_results": {"warnings": ["Alone, the slab of BaTiF₆ carries a field, by which its bare levels were moved 0.12 eV.", "The Fermi level has reached r²SCAN's own conduction band, whose carriers hold it back, so the barriers are less sure. The edges are read just behind the relaxed atoms."]}, "run_times": ["structure search with the learned potential PET-MAD and D3 (134 atoms): 286 s on 16 vCPUs (AMD EPYC).", "r²SCAN+rVV10 potentials and edges of a bulk crystal in our DFT code (8 atoms): 5 s on 16 vCPUs (AMD EPYC).", "HSE06 band edges of a bulk crystal in our DFT code (8 atoms): 7 s on 16 vCPUs (AMD EPYC).", "r²SCAN+rVV10 relaxation of a slab in our DFT code, 7 runs (54 to 134 atoms): 45 to 584 s each on 16 vCPUs (AMD EPYC, Intel Xeon).", "r²SCAN+rVV10 single point of a slab in our DFT code, 3 runs (134 atoms): 253 to 387 s each on 60 vCPUs (AMD EPYC).", "r²SCAN+rVV10 single point of a slab in our DFT code, 4 runs (54 to 80 atoms): 48 to 319 s each on 16 vCPUs (AMD EPYC, Intel Xeon)."]}